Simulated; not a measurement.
{"formula": "BaMgAu2", "space_group": "Pnma", "property": "plasma frequency and Fermi velocity", "method": {"name": "r²SCAN", "program": "The DFT code and BoltzTraP2 26.3.1", "known_error": "In our tests on 28 metals, its plasma frequencies missed the measured ones by 13% in the median and were mostly too high, most of all in the magnets Fe and FeSn, at 1.7 and 2.6 times the measured."}, "notes": ["BoltzTraP2 interpolated the bands from 608 irreducible k-points. The sums over the Fermi surface are at 300 K, without spin–orbit coupling. The plasma frequency is Drude's, unscreened. All electrons are taken to have one mean free path λ, which isn't calculated. Correlations that make electrons heavier are left out."], "caution": "The crystal's structure or ground state is in some doubt; see the notes after the results.", "values": {"plasma_frequency_eV": 3.29, "rms_fermi_velocity_1e5_m_per_s": 4.73, "resistivity_times_mean_free_path_1e-16_ohm_m2": 24.1, "lowest_plasma_frequency_eV": 3.12, "highest_plasma_frequency_eV": 3.49, "resistivity_times_mean_free_path_along_best_axis_1e-16_ohm_m2": 21.6, "resistivity_times_mean_free_path_along_worst_axis_1e-16_ohm_m2": 28.3}, "structure": {"cell": {"a": 8.15, "b": 4.612, "c": 11.316}, "sites": [["Ba", "4c", 0.1479, 0.25, 0.1362], ["Mg", "4c", 0.4764, 0.25, 0.8973], ["Au", "4c", 0.1531, 0.25, 0.8108], ["Au", "4c", 0.2112, 0.25, 0.4315]], "relaxed_in": "r²SCAN", "starting_structure": "a guess, made by putting other elements into another crystal's structure, and relaxing or resizing it with learned potentials"}, "ground_state": {"method": "r²SCAN", "program": "dft", "energy_above_hull_meV_per_atom": 0, "magnetic_order": "none"}, "notes_on_the_results": {"notes": ["The plasma frequency is 3.49 eV along b, 3.27 along a and 3.12 along c, with a root mean square of 3.29. On their own k-mesh, these sums have 0.49 states per eV and atom at the Fermi level.", "The resistivity times λ is 21.6 × 10⁻¹⁶ Ω m² along b, 23.2 along a and 28.3 along c, with a harmonic mean of 24.1.", "The remaining notes are on the crystal's structure and ground state.", "Learned potentials relaxed some other structures of this formula and put them higher, and DFT didn't calculate them, so one may still be lower."]}, "run_times": {"this_property": ["r²SCAN single point with band energies, 7 runs (16 atoms, 120 k-points): from 15 s (bands at 40 k-points) to 57 s (bands at 608 k-points) on 16 vCPUs (AMD EPYC), summing to 4.3 min.", "BoltzTraP2, band interpolation and Boltzmann transport, 4 runs (16 atoms, 9 bands): from 3 s (40 irreducible k-points) to 6 s (608 irreducible k-points) on 4 vCPUs (AMD EPYC), summing to 18 s.", "Together these used 69 vCPU-minutes."]}}